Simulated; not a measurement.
{"formula": "FrGaH4", "space_group": "P4_2/nmc", "property": "effective masses", "method": {"name": "r²SCAN without spin–orbit coupling or phonons, as the bare bands' conductivity masses, averaged over each edge's carriers at 300 K", "program": "The DFT code and BoltzTraP2 26.3.1", "known_error": "In our tests against HSE06 with spin–orbit coupling, r²SCAN's mean masses were 8% off for the electrons of 12 semiconductors and 13% off for the holes of nine, which were mostly too light."}, "notes": ["A carrier's mass is the harmonic mean over directions.", "The distance to the next band is the least at one k-point, among the states within 0.1 eV of the edge.", "Spin–orbit coupling on its heavy atoms can change the masses markedly.", "Spin–orbit coupling splits a degenerate valence top, and can make the holes' density-of-states mass lighter.", "Coordinates of k are in the reciprocal axes of the conventional cell.", "The remaining notes are on the crystal's structure and ground state.", "Nearly all the compounds of Fr from which the hull is built are copies of like elements' compounds, so a missing competing phase is likelier than usual.", "The gap in r²SCAN is typically 20 to 30% too narrow, by our tests."], "structure": {"origin_choice": 2, "cell": {"a": 5.675, "c": 7.965}, "sites": [["Fr", "2a", 0.75, 0.25, 0.75], ["Ga", "2b", 0.75, 0.25, 0.25], ["H", "8g", 0.25, 0.5215, 0.6349]], "relaxed_in": "r²SCAN", "starting_structure": "a guess, made by putting other elements into another crystal's structure, with its cell estimated from like compounds, by learned potentials and a fit to DFT's volumes"}, "values": {"electron_mass_mₑ": 0.49, "electron_masses_by_direction_mₑ": {"in the ab plane": 0.44, "along c": 0.6}, "electron_density_of_states_mass_mₑ": 0.77, "effective_density_of_conduction_states_at_300_K_per_cm3": 1.7e+19, "conduction_bottom_at": "near k = (0, 0, 0.33)", "distance_to_the_next_conduction_band_eV": 0.13, "hole_mass_mₑ": 2.8, "hole_masses_by_direction_mₑ": {"in the ab plane": 2.2, "along c": 6.8}, "hole_density_of_states_mass_mₑ": 9.2, "effective_density_of_valence_states_at_300_K_per_cm3": 7e+20, "valence_top_at": "Γ", "distance_to_the_next_valence_band_eV": 0.0}, "ground_state": {"method": "r²SCAN", "program": "dft", "energy_above_hull_meV_per_atom": 0, "magnetic_order": "none"}, "notes_on_the_results": {"notes": ["The valence band comes within 0.02 eV of its top at a point near k = (0, 0, 0.33) too.", "Two bands meet at the valence top, to within 5 meV."]}, "run_times": {"this_property": ["r²SCAN single point with band energies, 2 runs (12 atoms, 36 k-points): 7 s (bands at 2 k-points) and 12 s (bands at 30 k-points) on 4 vCPUs (Intel Xeon).", "r²SCAN single point with band energies, 5 runs (12 atoms, 36 k-points): from 5 s (bands at 161 k-points) to 21 s (bands at 320 k-points) on 16 vCPUs, summing to 61 s.", "BoltzTraP2, band interpolation and Boltzmann transport (12 atoms, 8 bands, 523 irreducible k-points): 11 s on 4 vCPUs (Intel Xeon).", "Together these used 18 vCPU-minutes."]}}